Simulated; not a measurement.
{"property": "binding of a point defect to a dislocation", "host": "Ru", "host_structure": "hcp", "dislocation": "prismatic ⟨a⟩ edge dislocation", "burgers_vector": "1/3⟨11-20⟩, 2.69 Å long", "line": "[0001]", "glide_plane": "{1-100}", "defect": "interstitial Cl", "series": ["Interstitials at the prismatic ⟨a⟩ edge dislocation in Ru, by defect", "Interstitial Cl at the dislocations of Ru, by dislocation", "Interstitial Cl at the prismatic ⟨a⟩ edge dislocation in hcp elements, by host"], "definition": "The defect's energy in the perfect crystal less that at its best place found at the core, each over the same cell without it, so that a positive value means attraction. The defect is defined by the atoms added and removed, and may take any shape.", "cell": "A periodic cell of 648 atoms, 8.5 Å long along the line, has two straight dislocations of opposite sign. Each lies 21 Å from the nearest other, and the cell was strained to cancel its mean normal stresses across the line, which leaves shear stresses of up to 0.3 GPa. Like dislocations repeat every 37 Å on a glide plane, which makes a split or spread core narrower than a lone one. One dislocation takes the defect.", "method": "Plane-wave PAW DFT in our DFT code, at 0 K, with no vibrations or spin–orbit coupling. Every run has a cutoff of 330 eV (the middle of its fade, and below the program's default for many elements), with our DFT code's larger frozen core for Ru, and Gaussian smearing of 0.25 eV. PBEsol relaxed the structures, at its own lattice. The values in r²SCAN and RPBE are single points on those, scaled to each one's own volume. Each supercell's energy follows our DFT code's search for lower electronic states, magnetic ones included. The reference is a perfect supercell of 256 atoms with the same length along the line. Forces are under 0.02 eV/Å, with the atoms over 11 Å across the line from the defect held, on a 1×1×2 k-mesh that is shifted by a quarter step. Half-shifted meshes of 2×2×7 and 3×3×7 in the two cells, run from the same moments with no new search, change PBEsol's binding by +0.12 eV, which is added to each method's value. They also decide between places within 0.08 eV.", "search": "At the core the learned potential PET-MAD made 72 relaxations, from unlike hollows and other places and from random leaps. DFT relaxed 2 structures: the lowest of those. The perfect crystal was searched likewise, with 2 in DFT.", "known_errors": "This kind of calculation narrowly missed its check against measurements. r²SCAN gave 9 of 13 bindings within a factor of 1.5 (median error 18%), while H in Al, N in Fe, O in Ta and Ag in Al were 36 to 70% too weak. Differences between like cases had 13 of 16 signs right, but a median error of 53%, where 50% was allowed. That covers only the hosts Al, Fe, Ni, Cu, Ag, Ta and W. In a test with embedded-atom potentials, this cell bound a vacancy 27% more strongly in Mg and 57% more strongly in Zr than a cell over twice as wide. In 5 DFT repeats, a line at least half as long again changed the binding by 0.015 eV (3%) on average. In 11 random cases, a search twice as wide and from another seed changed none by over 0.03 eV (3%). On nine bindings in Al, Cu, Mo and W, eight of them in smaller cells, r²SCAN in VASP differed by 0.012 eV (2%) on average, and by at most 0.035 eV (9%). On 27 in Al, Nb and Ta it differed by 0.029 eV (4%) on average, and most for Fe, whose moments differed too: by 0.12 eV (14%) in Ta, and by 0.23 eV in Nb, where our DFT code found no binding. In 58 tests of r²SCAN, PBEsol and RPBE on small cells, these settings gave forces within 0.5% of those at 600 eV with the default cores.", "binding_energy_eV": {"PBEsol": 5.28, "r²SCAN": 5.43, "RPBE": 5.04}, "agreement": "All find attraction. They span 0.39 eV, or 7% of their mean size.", "by_place": {"about": "PBEsol's binding at each unlike place that it relaxed, on the relaxations' mesh, plus the finer meshes' change of the best place's binding. So the other rows can be 0.1 eV off.", "columns": ["x from the core's middle (Å)", "y", "the clean site's volume (% over the crystal's)", "nearest atoms", "binding (eV)"], "rows": [[-0.8, 2.0, 10.7, "6 Ru at 2.24–2.65 Å", 5.28], [-0.6, 2.2, 10.7, "5 Ru at 2.19–2.50 Å", 5.15]]}, "structures_in_PBEsol": {"about": "Of the main states. Atoms are given in Å from the guest, with z along the line, and at the core y normal to {1-100}. The crystal's nearest neighbours are 2.66 Å apart. An interstitial's clean site is the six nearest atoms of the clean cell. A Löwdin charge depends on its basis, and suits only a comparison of the two places.", "clean_core": {"atoms_unlike_the_crystal's_by_common_neighbour_analysis_in_4.25_ang_of_line": {"bcc": 1, "other": 9}}, "at_the_core": {"ang_from_the_core's_middle": 2.2, "side": "away from the extra half-plane (stretched)", "clean_site's_Voronoi_volume_percent_over_the_crystal's": 10.7, "nearest_atoms": "6 Ru at 2.24–2.65 Å", "host_atoms_that_moved_over_0.3_bonds": 1, "Lowdin_charge_e": 0.24, "moment_added_to_the_cell_muB": 0.0, "atoms": ["Cl 0.00 0.00 0.00", "Ru -0.03 -0.65 -2.15", "Ru 2.07 -0.29 0.91", "Ru -2.09 -0.24 0.91", "Ru -0.06 2.14 0.82", "Ru 1.77 1.35 -1.33", "Ru -1.83 1.38 -1.34", "Ru -1.22 -2.51 0.87", "Ru 1.23 -2.53 0.86", "Ru -0.05 -0.76 3.39", "Ru 0.00 -3.29 -1.30", "Ru 1.67 1.39 2.93", "Ru -1.74 1.41 2.94", "Ru 3.42 -0.88 -1.32", "Ru -3.45 -0.84 -1.31", "Ru -0.04 3.62 -1.33", "Ru 3.04 2.23 0.83", "Ru -0.03 1.92 -3.39", "Ru -3.10 2.27 0.83"]}, "in_the_perfect_crystal": {"nearest_atoms": "6 Ru at 2.09–2.20 Å", "host_atoms_that_moved_over_0.3_bonds": 0, "Lowdin_charge_e": 0.61, "moment_added_to_the_cell_muB": 0.0, "atoms": ["Cl 0.00 0.00 0.00", "Ru 0.00 1.87 0.93", "Ru 1.62 -0.94 0.93", "Ru -1.62 -0.94 0.93", "Ru -1.48 0.85 -1.38", "Ru 0.00 -1.71 -1.38", "Ru 1.48 0.85 -1.38", "Ru 2.74 1.58 0.85", "Ru -2.74 1.58 0.85", "Ru 0.00 -3.17 0.85", "Ru -1.36 0.79 2.96", "Ru 0.00 -1.57 2.96", "Ru 1.37 0.79 2.96", "Ru -2.75 -1.59 -1.32", "Ru 0.00 3.18 -1.32", "Ru 2.76 -1.59 -1.32", "Ru 0.00 1.57 -3.45", "Ru 1.36 -0.79 -3.45", "Ru -1.37 -0.79 -3.45"]}}, "run_times": ["PBEsol relaxation of the host alone in the dipole's cell, with a search for lower electronic states, in our DFT code (648 atoms): 195 s on one H200.", "a search of a defect's sites and shapes, with the learned potential PET-MAD, 2 runs (256 to 648 atoms): 295 to 486 s each on 16 vCPUs (AMD EPYC, Intel Xeon).", "PBEsol relaxation of the defect in the dipole's cell, with a search for lower electronic states, in our DFT code, 2 runs (649 atoms): 153 to 157 s each on one H200.", "PBEsol relaxation of the host after the guest has left, in the dipole's cell, with a search for lower electronic states, in our DFT code (648 atoms): 172 s on one H200.", "PBEsol single point of the host alone in the dipole's cell, on a finer mesh, in our DFT code (648 atoms): 81 s on one H200.", "PBEsol single point of the defect in the dipole's cell, on a finer mesh, in our DFT code (649 atoms): 81 s on one H200.", "r²SCAN single point of the defect in the dipole's cell, with a search for lower electronic states, in our DFT code (649 atoms): 312 s on one H200.", "r²SCAN single point of the host alone in the dipole's cell, with a search for lower electronic states, in our DFT code (648 atoms): 259 s on one H200.", "RPBE single point of the defect in the dipole's cell, with a search for lower electronic states, in our DFT code (649 atoms): 154 s on one H100.", "RPBE single point of the host alone in the dipole's cell, with a search for lower electronic states, in our DFT code (648 atoms): 136 s on one H200.", "PBEsol relaxation of the host alone in the perfect supercell, with a search for lower electronic states, in our DFT code (256 atoms): 602 s on 16 vCPUs (AMD EPYC).", "PBEsol relaxation of the defect in the perfect supercell, with a search for lower electronic states, in our DFT code, 2 runs (257 atoms): 775 to 926 s each on 16 vCPUs (AMD EPYC).", "PBEsol single point of the host alone in the perfect supercell, on a finer mesh, in our DFT code (256 atoms): 25 s on one H200.", "PBEsol single point of the defect in the perfect supercell, on a finer mesh, in our DFT code (257 atoms): 30 s on one H100.", "r²SCAN single point of the defect in the perfect supercell, with a search for lower electronic states, in our DFT code (257 atoms): 1,116 s on 16 vCPUs (AMD EPYC).", "r²SCAN single point of the host alone in the perfect supercell, with a search for lower electronic states, in our DFT code (256 atoms): 907 s on 16 vCPUs (AMD EPYC).", "RPBE single point of the defect in the perfect supercell, with a search for lower electronic states, in our DFT code (257 atoms): 700 s on 16 vCPUs (AMD EPYC).", "RPBE single point of the host alone in the perfect supercell, with a search for lower electronic states, in our DFT code (256 atoms): 582 s on 16 vCPUs (AMD EPYC)."]}